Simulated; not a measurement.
{"material": "Pm-3m HoMg(100) on Pnma Sb₂Se₃(100)", "family": "metals on semiconductors and insulators", "design": {"substrate": "Sb2Se3", "film": "HoMg", "fit": 1}, "method": "One abrupt interface between two stoichiometric slabs in vacuum, at 0 K, with the film strained to the substrate. Indices are on the axes of each space group's standard setting. Each crystal was relaxed beforehand in r²SCAN+rVV10 in VASP. The learned potential PET-MAD ranked its faces and endings, and with D3 chose the arrangement, and but for magnetic metals and some other magnets set the film's thinning and inner displacements and each slab's far face, which DFT holds as they are. r²SCAN+rVV10 in our DFT code (PAW, 480 eV, dipole correction) relaxed up to 6 Å on each side of the interface, and the same atoms of each slab alone, for up to three pairs of endings. The values are those of the pair with the highest work of separation less the cost of its two cuts, which is the potential's less what the bare slabs gain in DFT. Band edges are those of the unstrained bulk crystals in HSE06, plus any spin–orbit shift from r²SCAN in VASP, lined up by the atoms' potentials in each slab's middle, and followed to the interface along any field there.", "check_against_measurements": {"summary": "The barriers were compared with published measurements on 249 pairs, whatever face was measured and with a pair's two barriers related by its measured gap, and were 0.45 eV off for electrons and 0.53 for holes (root mean square), with the largest misses on wide gaps. Their differences between two substrates under one metal beat predicting none, though for electrons only narrowly without the gaps of over 5 eV, but those between two metals on one substrate didn't: they were 0.44 eV off against 0.38, though 70% of those measured at 0.2 eV or more had the right sign. The works were compared with those of 62 pairs, mostly from liquid drops on ceramics or glass and then raised by 28% (the median by which the solid metals' calculated surface energies exceed their liquids' measured surface tensions), and were 0.76 J/m² too high on average, most of all on nitrides, SiC and diamond, and their differences were worse than predicting none (1.04 against 0.54 J/m²). The dipole is unchecked. Where two metals' barriers were calculated to differ by 0.65 eV or more, the measured difference was typically a third of that, so a ranking of metals is the calculation's, and may not hold in real contacts. The 25 electron barriers that were calculated at 0.6 eV or less, with 1.5 eV or more for holes, were 0.5 eV too low on average. About a fifth of the library was added after this comparison: most of its magnets, ordered alloys and semimetals, every crystal of over 24 atoms, and those with Pr, Nd or a noble gas. Eleven electron barriers with those metals, seven of them Cr's, were then 0.77 eV off, or 0.43 without Cr on BN, which was 2.2 eV too low. Three more were stopped unfinished.", "properties": {"electron barrier": {"bar": "missed, with an error in a change of substrate of 0.63 eV, against a bar of 0.40 and 1.31 for predicting no change", "least_change_taken_as_resolved": "0.65 eV"}, "hole barrier": {"bar": "missed, with an error in a change of substrate of 0.80 eV, against a bar of 0.40 and 1.71 for predicting no change", "least_change_taken_as_resolved": "0.8 eV"}}, "failed": {"a barrier's change between two metals on one substrate": "an error of 0.44 eV, against a bar of 0.40 and 0.38 for predicting no change", "work of separation": "an error in a change of 1.04 J/m², against a bar of 0.45 and 0.54 for predicting no change"}}, "known_limit": "Against measurements of liquid metals on crystals with a gap, this method's works of separation did worse than predicting no change. They are those of ideal, clean faces, and can be many times the measured ones, above all on diamond, SiC and nitrides. Where our DFT code holds a lanthanide's 4f shell in the core, it uses pslibrary's PAW files with an added f projector. That projector was set by agreement with VASP, so a repeat in VASP isn't wholly independent.", "warnings": ["The 4f electrons of Ho are held in the core, as for a trivalent atom, by pslibrary's PAW files with an added f projector that was set by agreement with VASP.", "Nothing tests how far the two crystals would react in time, or whether this interface could be grown. Other faces, endings or oxygen contents can give very different values."], "caution": "Some of these results are doubtful; see the notes after them.", "substrate": {"formula": "Sb2Se3", "space_group": "Pnma", "lattice_lengths_A": [11.993, 3.991, 11.636], "face": "(100)", "cells_in_the_ending": 1, "outer_planes_before_relaxing": "Se, SbSe at 0.9 Å, SbSe at 2.0 Å, SbSe at 3.0 Å", "on_the_relaxed_bare_face": "each element's outermost atom lies at a depth of 0.0 Å for Se and 0.9 Å for Sb", "hse06_gap_eV": 1.34, "r2scan_rvv10_gap_without_spin_orbit_coupling_eV": 1.12, "spin_orbit_coupling_included": true, "bare_ionisation_energy_eV": 5.48, "bare_electron_affinity_eV": 4.14}, "film": {"formula": "HoMg", "space_group": "Pm-3m", "lattice_lengths_A": [3.764, 3.764, 3.764], "face": "(100)", "cells_in_the_ending": 1, "outer_planes_before_relaxing": "Ho, Mg at 1.9 Å", "on_the_relaxed_bare_face": "each element's outermost atom lies at a depth of 0.0 Å for Ho and 1.8 Å for Mg", "note": "The lattice lengths are the unstrained crystal's, and the bare levels the strained film's.", "bare_work_function_eV": 3.03}, "fit": "10 cells of HoMg(100) on 3 of Sb₂Se₃(100), with [03-1] along [001], in 139.3 Å² and 200 atoms; the film is strained by +0.6% and −2.2% in the plane and +1.1% along its normal", "values": {"electron_barrier_eV": 0.45, "hole_barrier_eV": 0.89, "work_of_separation_J_per_m2": 3.84, "shortest_distance_across_A": 2.68, "interface_dipole_eV": -1.55}, "standard_errors": {}, "definitions": {"electron_barrier_eV": "The substrate's conduction edge less the Fermi level.", "hole_barrier_eV": "The Fermi level less the substrate's valence edge.", "work_of_separation_J_per_m2": "The energy to part the interface into two relaxed slabs, with the film still strained.", "shortest_distance_across_A": "The shortest distance between an atom of the substrate and one of the film.", "interface_dipole_eV": "How far joining raises the film's levels against the substrate's, from where a common vacuum level puts them."}, "search": ["the learned potential PET-MAD, with D3's dispersion, relaxed 32 placings of 2 pairs of endings, and has a work of separation of 3.50 J/m² for this one", "Sb₂Se₃ ends, before relaxing and in one cell of its face, in Se, SbSe at 0.9 Å, SbSe at 2.0 Å, SbSe at 3.0 Å", "HoMg ends, before relaxing and in one cell of its face, in Ho, Mg at 1.9 Å", "the potential has no spin, and was given Y in place of Ho"], "other_endings": [], "bonding": "shortest distance across 2.68 Å (Ho–Se, the film's atom first); contacts within 1.17 times their covalent radii and 0.7 Å of both atoms' shortest: Ho–Se 21.5 per nm² at 2.68–2.88 Å, Mg–Se 5.0 per nm² at 2.72–2.94 Å, Ho–Sb 8.6 per nm² at 2.85–3.00 Å, Mg–Sb 1.4 per nm² at 3.12–3.22 Å", "structure": {"cell_A": [[0.0, 11.636, 0.0], [-11.974, 0.0, 0.0], [0.0, 0.0, 51.84]], "symbols": "Se Sb Se Se Sb Sb Se Se Sb Se Se Sb Se Se Sb Sb Se Se Sb Se Se Sb Se Se Sb Sb Se Se Sb Se Se Sb Se Se Sb Sb Se Se Sb Se Se Sb Se Se Sb Sb Se Se Sb Se Se Sb Se Se Sb Sb Se Se Sb Se Se Sb Se Se Sb Sb Se Se Sb Se Se Sb Se Se Sb Sb Se Se Sb Se Se Sb Se Se Sb Sb Se Se Sb Se Se Sb Se Se Sb Sb Se Se Sb Se Se Sb Se Se Sb Sb Se Se Sb Se Se Sb Se Se Sb Sb Se Se Sb Se Mg Ho Mg Ho Mg Ho Mg Ho Mg Ho Mg Ho Mg Ho Mg Ho Mg Ho Mg Ho Mg Ho Mg Ho Mg Ho Mg Ho Mg Ho Mg Ho Mg Ho Mg Ho Mg Ho Mg Ho Mg Ho Mg Ho Mg Ho Mg Ho Mg Ho Mg Ho Mg Ho Mg Ho Mg Ho Mg Ho Mg Ho Mg Ho Mg Ho Mg Ho Mg Ho Mg Ho Mg Ho Mg Ho Mg Ho Mg Ho", "substrate_atoms": 120, "positions_from_the_learned_potential_A": [[-6.99, 2.22, 6.7], [-5.0, 0.53, 7.57], [-5.0, 5.28, 7.52], [-6.99, 10.08, 8.7], [-6.99, 4.04, 8.76], [-4.99, 7.88, 9.68], [-4.99, 1.49, 9.95], [-6.99, 6.42, 10.78], [-6.99, 11.21, 11.03], [-4.99, 9.39, 11.85], [-6.99, 3.57, 12.81], [-4.99, 5.38, 13.59], [-4.99, 0.63, 13.8], [-6.99, 7.3, 14.69], [-6.99, 2.0, 14.97], [-4.99, 9.64, 15.69], [-4.99, 4.33, 15.97], [-6.99, 11.0, 16.86], [-6.99, 6.26, 17.07], [-4.99, 8.07, 17.85], [-6.99, 2.25, 18.8], [-4.99, 0.44, 19.58], [-4.99, 5.18, 19.79], [-6.99, 10.15, 20.68], [-6.99, 3.82, 20.96], [-4.99, 7.81, 21.68], [-4.99, 1.49, 21.96], [-6.99, 6.45, 22.85], [-6.99, 11.2, 23.07], [-4.99, 9.39, 23.84], [-7.18, 3.98, 24.93], [-4.84, 5.9, 26.06], [-5.22, 1.06, 25.69], [-6.77, 7.43, 26.88], [-6.95, 2.65, 27.12], [-5.67, 11.42, 28.0], [-5.06, 4.18, 28.18], [-7.02, 2.31, 30.66], [-8.21, 5.96, 30.31], [-5.8, 10.56, 30.88], [-3.0, 2.22, 6.7], [-1.01, 0.53, 7.57], [-1.0, 5.28, 7.52], [-2.99, 10.08, 8.7], [-3.0, 4.04, 8.76], [-1.0, 7.88, 9.68], [-1.0, 1.49, 9.95], [-3.0, 6.42, 10.78], [-3.0, 11.21, 11.03], [-1.0, 9.39, 11.85], [-2.99, 3.57, 12.81], [-1.0, 5.38, 13.59], [-1.0, 0.63, 13.8], [-2.99, 7.3, 14.69], [-2.99, 2.0, 14.97], [-1.0, 9.64, 15.69], [-1.0, 4.33, 15.97], [-2.99, 11.0, 16.86], [-2.99, 6.26, 17.07], [-1.0, 8.07, 17.85], [-2.99, 2.25, 18.8], [-1.0, 0.44, 19.58], [-1.0, 5.18, 19.79], [-2.99, 10.15, 20.68], [-2.99, 3.82, 20.96], [-1.0, 7.81, 21.68], [-1.0, 1.49, 21.96], [-2.99, 6.45, 22.85], [-2.99, 11.2, 23.07], [-1.0, 9.39, 23.84], [-2.62, 3.33, 25.15], [-0.72, 5.28, 25.13], [-1.87, 11.19, 26.64], [-2.82, 7.34, 26.87], [-3.11, 1.85, 27.21], [-3.34, 9.6, 28.11], [-1.54, 3.99, 29.09], [-2.18, 0.21, 30.65], [-4.56, 7.12, 30.29], [-0.94, 8.18, 30.74], [-10.98, 2.22, 6.7], [-8.99, 0.53, 7.57], [-8.99, 5.28, 7.52], [-10.98, 10.08, 8.7], [-10.98, 4.04, 8.76], [-8.99, 7.88, 9.68], [-8.98, 1.49, 9.95], [-10.98, 6.42, 10.78], [-10.98, 11.21, 11.03], [-8.98, 9.39, 11.85], [-10.98, 3.57, 12.81], [-8.98, 5.38, 13.59], [-8.98, 0.63, 13.8], [-10.98, 7.3, 14.69], [-10.98, 2.0, 14.97], [-8.98, 9.64, 15.69], [-8.98, 4.33, 15.97], [-10.98, 11.0, 16.86], [-10.98, 6.26, 17.07], [-8.98, 8.07, 17.85], [-10.98, 2.25, 18.8], [-8.98, 0.44, 19.58], [-8.98, 5.18, 19.79], [-10.98, 10.15, 20.68], [-10.98, 3.82, 20.96], [-8.98, 7.81, 21.68], [-8.98, 1.49, 21.96], [-10.98, 6.45, 22.85], [-10.98, 11.2, 23.07], [-8.98, 9.39, 23.84], [-10.84, 3.49, 24.75], [-8.48, 6.32, 25.3], [-9.1, 0.64, 26.03], [-11.07, 6.85, 26.84], [-11.11, 2.04, 26.88], [-8.42, 10.59, 27.97], [-9.57, 3.67, 28.34], [-10.75, 1.21, 30.62], [-11.28, 5.51, 29.05], [-9.5, 9.27, 30.88], [-8.2, 5.88, 45.14], [-10.6, 7.04, 43.14], [-8.2, 5.88, 41.2], [-10.6, 7.05, 39.28], [-8.2, 5.88, 37.38], [-10.57, 7.03, 35.46], [-8.09, 5.77, 33.41], [-10.62, 6.94, 31.74], [-4.61, 7.04, 45.14], [-7.01, 8.21, 43.14], [-4.61, 7.04, 41.2], [-7.01, 8.21, 39.28], [-4.61, 7.05, 37.38], [-6.99, 8.18, 35.43], [-4.53, 6.96, 33.36], [-7.0, 8.23, 31.64], [-1.02, 8.21, 45.14], [-3.41, 9.37, 43.14], [-1.02, 8.21, 41.2], [-3.41, 9.37, 39.28], [-1.02, 8.21, 37.38], [-3.44, 9.35, 35.43], [-1.07, 8.17, 33.55], [-3.32, 9.44, 31.43], [-7.0, 2.39, 45.14], [-9.4, 3.55, 43.14], [-7.0, 2.39, 41.2], [-9.4, 3.56, 39.28], [-7.01, 2.39, 37.38], [-9.4, 3.56, 35.42], [-7.02, 2.39, 33.45], [-9.43, 3.51, 31.35], [-3.41, 3.55, 45.14], [-5.81, 4.72, 43.14], [-3.41, 3.55, 41.2], [-5.81, 4.72, 39.28], [-3.41, 3.56, 37.38], [-5.8, 4.72, 35.44], [-3.46, 3.61, 33.42], [-5.7, 4.62, 31.05], [-11.79, 4.72, 45.14], [-2.22, 5.88, 43.14], [-11.79, 4.72, 41.2], [-2.22, 5.88, 39.28], [-11.8, 4.72, 37.38], [-2.22, 5.86, 35.44], [-11.81, 4.68, 33.53], [-2.13, 5.76, 31.24], [-5.81, 10.54, 45.14], [-8.2, 0.06, 43.14], [-5.81, 10.54, 41.2], [-8.2, 0.06, 39.28], [-5.81, 10.54, 37.38], [-8.21, 0.09, 35.46], [-5.82, 10.62, 33.57], [-8.32, 0.02, 31.23], [-2.21, 0.06, 45.14], [-4.61, 1.23, 43.14], [-2.21, 0.06, 41.2], [-4.61, 1.23, 39.28], [-2.22, 0.06, 37.38], [-4.61, 1.27, 35.45], [-2.25, 0.1, 33.53], [-4.57, 1.3, 31.44], [-10.6, 1.23, 45.14], [-1.02, 2.39, 43.14], [-10.6, 1.23, 41.2], [-1.02, 2.39, 39.28], [-10.6, 1.23, 37.38], [-1.03, 2.39, 35.45], [-10.58, 1.23, 33.51], [-1.04, 2.55, 31.49], [-9.4, 9.37, 45.14], [-11.8, 10.53, 43.14], [-9.4, 9.37, 41.2], [-11.8, 10.54, 39.28], [-9.4, 9.37, 37.38], [-11.83, 10.54, 35.45], [-9.4, 9.43, 33.6], [-11.84, 10.54, 31.62]], "relaxed_positions_A": [[-6.99, 2.22, 6.7], [-5.0, 0.53, 7.57], [-5.0, 5.28, 7.52], [-6.99, 10.08, 8.7], [-6.99, 4.04, 8.76], [-4.99, 7.88, 9.68], [-4.99, 1.49, 9.95], [-6.99, 6.42, 10.78], [-6.99, 11.21, 11.03], [-4.99, 9.39, 11.85], [-6.99, 3.57, 12.81], [-4.99, 5.38, 13.59], [-4.99, 0.63, 13.8], [-6.99, 7.3, 14.69], [-6.99, 2.0, 14.97], [-4.99, 9.64, 15.69], [-4.99, 4.33, 15.97], [-6.99, 11.0, 16.86], [-6.99, 6.26, 17.07], [-4.99, 8.07, 17.85], [-6.99, 2.25, 18.8], [-4.99, 0.44, 19.58], [-4.99, 5.18, 19.79], [-6.99, 10.15, 20.68], [-6.99, 3.82, 20.96], [-4.99, 7.81, 21.68], [-4.99, 1.49, 21.96], [-6.99, 6.45, 22.85], [-6.99, 11.2, 23.07], [-4.99, 9.39, 23.84], [-7.2, 3.91, 24.91], [-5.05, 5.91, 25.96], [-4.96, 0.95, 25.59], [-7.02, 7.37, 26.89], [-7.09, 2.6, 27.11], [-5.5, 11.41, 27.89], [-5.19, 4.24, 28.04], [-6.94, 2.27, 30.65], [-8.24, 6.03, 30.27], [-5.8, 10.53, 30.87], [-3.0, 2.22, 6.7], [-1.01, 0.53, 7.57], [-1.0, 5.28, 7.52], [-2.99, 10.08, 8.7], [-3.0, 4.04, 8.76], [-1.0, 7.88, 9.68], [-1.0, 1.49, 9.95], [-3.0, 6.42, 10.78], [-3.0, 11.21, 11.03], [-1.0, 9.39, 11.85], [-2.99, 3.57, 12.81], [-1.0, 5.38, 13.59], [-1.0, 0.63, 13.8], [-2.99, 7.3, 14.69], [-2.99, 2.0, 14.97], [-1.0, 9.64, 15.69], [-1.0, 4.33, 15.97], [-2.99, 11.0, 16.86], [-2.99, 6.26, 17.07], [-1.0, 8.07, 17.85], [-2.99, 2.25, 18.8], [-1.0, 0.44, 19.58], [-1.0, 5.18, 19.79], [-2.99, 10.15, 20.68], [-2.99, 3.82, 20.96], [-1.0, 7.81, 21.68], [-1.0, 1.49, 21.96], [-2.99, 6.45, 22.85], [-2.99, 11.2, 23.07], [-1.0, 9.39, 23.84], [-2.46, 3.55, 25.34], [-0.53, 5.51, 25.23], [-1.71, 11.19, 26.73], [-2.94, 7.33, 26.82], [-3.04, 1.83, 27.18], [-3.27, 9.54, 28.12], [-3.33, 3.48, 30.85], [-2.18, 0.12, 30.76], [-4.57, 7.2, 30.24], [-0.98, 8.29, 30.76], [-10.98, 2.22, 6.7], [-8.99, 0.53, 7.57], [-8.99, 5.28, 7.52], [-10.98, 10.08, 8.7], [-10.98, 4.04, 8.76], [-8.99, 7.88, 9.68], [-8.98, 1.49, 9.95], [-10.98, 6.42, 10.78], [-10.98, 11.21, 11.03], [-8.98, 9.39, 11.85], [-10.98, 3.57, 12.81], [-8.98, 5.38, 13.59], [-8.98, 0.63, 13.8], [-10.98, 7.3, 14.69], [-10.98, 2.0, 14.97], [-8.98, 9.64, 15.69], [-8.98, 4.33, 15.97], [-10.98, 11.0, 16.86], [-10.98, 6.26, 17.07], [-8.98, 8.07, 17.85], [-10.98, 2.25, 18.8], [-8.98, 0.44, 19.58], [-8.98, 5.18, 19.79], [-10.98, 10.15, 20.68], [-10.98, 3.82, 20.96], [-8.98, 7.81, 21.68], [-8.98, 1.49, 21.96], [-10.98, 6.45, 22.85], [-10.98, 11.2, 23.07], [-8.98, 9.39, 23.84], [-10.79, 3.56, 24.67], [-8.78, 6.15, 25.41], [-9.11, 0.53, 25.99], [-10.99, 6.63, 26.98], [-10.93, 2.22, 26.88], [-8.27, 10.65, 27.97], [-9.28, 3.76, 28.16], [-10.68, 1.11, 30.61], [-11.93, 4.73, 30.17], [-9.46, 9.33, 30.87], [-8.2, 5.89, 45.09], [-10.59, 7.05, 43.1], [-8.19, 5.89, 41.15], [-10.59, 7.05, 39.24], [-8.2, 5.89, 37.34], [-10.56, 7.03, 35.43], [-8.15, 5.73, 33.37], [-10.66, 7.0, 31.56], [-4.6, 7.05, 45.09], [-7.0, 8.21, 43.1], [-4.6, 7.05, 41.15], [-7.0, 8.21, 39.24], [-4.6, 7.05, 37.34], [-7.0, 8.17, 35.45], [-4.62, 6.95, 33.45], [-7.0, 8.22, 31.66], [-1.01, 8.21, 45.09], [-3.41, 9.38, 43.1], [-1.01, 8.21, 41.15], [-3.41, 9.38, 39.24], [-1.01, 8.21, 37.34], [-3.43, 9.35, 35.41], [-1.0, 8.21, 33.61], [-3.35, 9.43, 31.58], [-7.0, 2.4, 45.09], [-9.39, 3.56, 43.1], [-7.0, 2.4, 41.15], [-9.39, 3.56, 39.24], [-7.0, 2.4, 37.34], [-9.4, 3.58, 35.48], [-7.05, 2.47, 33.48], [-9.4, 3.5, 31.01], [-3.41, 3.56, 45.09], [-5.8, 4.72, 43.1], [-3.4, 3.56, 41.15], [-5.8, 4.72, 39.24], [-3.41, 3.56, 37.34], [-5.81, 4.73, 35.49], [-3.48, 3.61, 33.56], [-5.75, 4.68, 30.84], [-11.79, 4.72, 45.09], [-2.21, 5.89, 43.1], [-11.79, 4.72, 41.15], [-2.21, 5.89, 39.24], [-11.79, 4.72, 37.34], [-2.18, 5.88, 35.44], [-11.74, 4.69, 33.47], [-2.24, 5.93, 31.5], [-5.8, 10.54, 45.09], [-8.2, 0.07, 43.1], [-5.8, 10.54, 41.15], [-8.2, 0.07, 39.24], [-5.8, 10.54, 37.34], [-8.19, 0.09, 35.43], [-5.84, 10.56, 33.62], [-8.25, 0.03, 31.38], [-2.21, 0.07, 45.09], [-4.61, 1.23, 43.1], [-2.21, 0.07, 41.15], [-4.6, 1.23, 39.24], [-2.21, 0.07, 37.34], [-4.62, 1.24, 35.45], [-2.23, 0.09, 33.63], [-4.59, 1.22, 31.65], [-10.59, 1.23, 45.09], [-1.01, 2.39, 43.1], [-10.59, 1.23, 41.15], [-1.01, 2.4, 39.24], [-10.59, 1.23, 37.34], [-1.01, 2.41, 35.44], [-10.51, 1.3, 33.55], [-0.96, 2.4, 31.63], [-9.39, 9.38, 45.09], [-11.79, 10.54, 43.1], [-9.39, 9.38, 41.15], [-11.79, 10.54, 39.24], [-9.39, 9.38, 37.34], [-11.79, 10.57, 35.44], [-9.39, 9.41, 33.61], [-11.8, 10.54, 31.73]], "largest_force_eV_per_A": 0.026}, "notes_on_the_results": {"warnings": ["The joined cell has rearranged, moving an atom of Se in Sb₂Se₃ by 3.8 Å, and another search could end elsewhere.", "The crystals have begun to react or mix, and the values include that. These atoms have lost at least half of their shortest bonds to their own crystal, and are bonded to the other: 7 Se of Sb₂Se₃ (from Sb to Ho) and 3 Sb of Sb₂Se₃ (from Se to Ho)."]}, "run_times": ["structure search with the learned potential PET-MAD and D3 (200 atoms): 566 s on 16 vCPUs (AMD EPYC).", "r²SCAN+rVV10 potentials and edges of a bulk crystal in our DFT code (20 atoms): 27 s on 16 vCPUs (AMD EPYC).", "HSE06 band edges of a bulk crystal in our DFT code (20 atoms): 43 s on 16 vCPUs (AMD EPYC).", "r²SCAN+rVV10 relaxation of a slab in our DFT code, 3 runs (80 to 200 atoms): 43 to 1,648 s each on 16 vCPUs (AMD EPYC).", "r²SCAN+rVV10 single point of a slab in our DFT code (200 atoms): 628 s on 60 vCPUs (Intel Xeon).", "r²SCAN+rVV10 single point of a slab in our DFT code, 2 runs (80 to 120 atoms): 67 to 290 s each on 16 vCPUs (AMD EPYC)."]}